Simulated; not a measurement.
{"formula": "Y2PtAu", "space_group": "Pmc2_1", "property": "Bader charges", "method": {"name": "r²SCAN, with Bader's analysis of the density", "program": "our DFT code", "known_error": "In our tests on over 100 crystals, our DFT code's and VASP's mean charges of an element differed by 0.01 e in the median, and by about 0.3 e at most, in perchlorates, where our DFT code's match a calculation with all the electrons."}, "notes": ["A Bader charge is not an oxidation state: in a salt it's usually smaller, and in an alloy it also counts how the atoms share the space.", "Our own script averages the atoms' charges, and gives any maximum of the density on a bond between two like atoms of a non-metal or metalloid to those atoms.", "Electrons between the atoms, as in an electride, count as an atom's unless the density has a maximum there.", "The values leave out spin–orbit coupling."], "structure": {"cell": {"a": 4.591, "b": 5.603, "c": 7.129}, "sites": [["Y", "2a", 0, 0.1163, 0], ["Y", "2b", 0.5, 0.4003, 0.3687], ["Pt", "2a", 0, 0.4005, 0.6419], ["Au", "2b", 0.5, 0.0937, 0.723]], "relaxed_in": "r²SCAN", "starting_structure": "a guess, made by putting other elements into another crystal's structure, and relaxing or resizing it with learned potentials"}, "values": {"mean_charges_e": {"Y": 1.73, "Pt": -1.87, "Au": -1.59}, "mean_basin_volumes_Å3": {"Y": 15.7, "Pt": 30.7, "Au": 29.7}}, "ground_state": {"method": "r²SCAN", "program": "our DFT code", "energy_above_hull_meV_per_atom": 0, "magnetic_order": "none"}, "run_times": {"this_property": ["Our DFT code, r²SCAN single point with Bader charges (8 atoms, 480 k-points): 37 s on 4 vCPUs (AMD EPYC)."]}}